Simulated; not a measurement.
{"series": "Adsorption of C4F6 on β-Ga₂O₃(010)", "what_changes": "how the surface is ended", "about": "These values are gathered from the members' own records, and the series may have further members that aren't given here. A pair of members is compared in the methods that have both. The methods disagree on it if two put it in opposite orders, each by more than any stated margin, and it's otherwise too close to tell if one is within that margin. Signs are counted likewise. A percentage is null where the mean size is within the margin. Agreement between methods doesn't show that they're right.", "quantities": [{"quantity": "adsorption energy, in eV", "methods_and_checks": ["Plane-wave PAW DFT, with one adsorbate in a periodic slab's cell. A learned potential proposed the poses, r²SCAN+rVV10 relaxed the best, and the other functionals took its lowest structure, which they relaxed again on metals and left as it was elsewhere, so another form may be lower in them. Each value is for the lowest structure found in which the adsorbate stays whole, counted from the clean slab and the free adsorbate, and is negative for binding. A member that reacted in every start, or in effect in its lowest structure, is missing. Reactions weren't searched for and no barrier was calculated, so a member with no remark on a lower product may be only metastable too. Members can also differ in their cell, as each one's coverage shows, and unlike surfaces in their slab's thickness and in how fully they're ended."], "members": [{"member": "bare β-Ga₂O₃(010)", "note": "0.7 per nm²; C bonded to the surface's O at 1.37 Å, with 2 Ga–O bonds of the slab opened; counted from a metastable form of the clean slab; the search also met a lower product of a reaction, at -3.83 eV in r²SCAN+rVV10; its class is unchecked against measurements", "r²SCAN+rVV10": -3.0, "rev-vdW-DF2": -2.35, "RPBE-D3": -1.66, "HSE06-D3": -2.68, "ωB97M-V": -3.11}, {"member": "fluorinated β-Ga₂O₃(010), with 2.9 terminal F and 8.7 bridging F per nm²", "note": "0.7 per nm²; F partly bonded to the surface's Ga at 2.21 Å; counted from a metastable form of the clean slab; its class is unchecked against measurements", "r²SCAN+rVV10": -1.01, "rev-vdW-DF2": -0.64, "RPBE-D3": -0.33, "HSE06-D3": -0.68, "ωB97M-V": -0.96}, {"member": "hydroxylated β-Ga₂O₃(010), with 5.8 terminal OH and 5.8 bridging OH per nm²", "note": "0.7 per nm²; hydrogen-bonded; counted from a metastable form of the clean slab; its class is unchecked against measurements", "r²SCAN+rVV10": -0.68, "rev-vdW-DF2": -0.46, "RPBE-D3": -0.42, "HSE06-D3": -0.5, "ωB97M-V": -0.67}], "agreement": {"margin": 0.05, "all methods": {"on_each_member's_sign": {"agree": 3, "disagree": 0}, "on_each_pair's_order": {"agree": 2, "disagree": 1}}, "rev-vdW-DF2 against r²SCAN+rVV10": {"on_each_member's_sign": {"agree": 3, "disagree": 0}, "on_each_pair's_order": {"agree": 3, "disagree": 0}, "mean_difference": 0.413, "mean_absolute_difference_as_percent_of_the_mean_size": 26.4, "mean_absolute_difference_in_changes_between_members_as_percent_of_their_mean_size": 18.5}, "RPBE-D3 against r²SCAN+rVV10": {"on_each_member's_sign": {"agree": 3, "disagree": 0}, "on_each_pair's_order": {"agree": 2, "disagree": 1}, "mean_difference": 0.76, "mean_absolute_difference_as_percent_of_the_mean_size": 48.6, "mean_absolute_difference_in_changes_between_members_as_percent_of_their_mean_size": 46.6}, "HSE06-D3 against r²SCAN+rVV10": {"on_each_member's_sign": {"agree": 3, "disagree": 0}, "on_each_pair's_order": {"agree": 3, "disagree": 0}, "mean_difference": 0.277, "mean_absolute_difference_as_percent_of_the_mean_size": 17.7, "mean_absolute_difference_in_changes_between_members_as_percent_of_their_mean_size": 6.5}, "ωB97M-V against r²SCAN+rVV10": {"on_each_member's_sign": {"agree": 3, "disagree": 0}, "on_each_pair's_order": {"agree": 3, "disagree": 0}, "mean_difference": -0.0167, "mean_absolute_difference_as_percent_of_the_mean_size": 3.6, "mean_absolute_difference_in_changes_between_members_as_percent_of_their_mean_size": 6.9}}}]}